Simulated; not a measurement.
{"formula": "Sr2SnTe2S2", "space_group": "P2_1/m", "property": "Seebeck coefficient against doping and temperature", "of": {"carriers": "electrons"}, "method": {"name": "Boltzmann equation at a constant relaxation time, on HSE06's bands with spin–orbit coupling, as our own script fitted them to its levels and r²SCAN's", "program": "The DFT code and BoltzTraP2 26.3.1", "known_error": "In our tests on 16 doped crystals with gaps under 1 eV in r²SCAN, it missed 66 measured coefficients by 20 μV/K in the median, and nine in ten by under 70. Our checks add no k-points between the lines that a note describes, so a value can occasionally be off by several times what they show, above all where many bands cross near an edge, as in a supercell."}, "notes": ["Each mass is that of one parabolic band with as many electrons and the same conductivity or Seebeck coefficient. Those are of the electrons alone, and count the undoped crystal's own among them.", "While one sign of carrier conducts, the coefficient depends on how the relaxation time changes with energy, and not on its length. The second set of values has scattering in proportion to the density of states, which in doped crystals missed measurements by more, nearly always falling short, and sometimes had the wrong sign.", "Doping only moves the Fermi level in the static crystal's bands, which is crude at 10²¹ per cm³. Phonon drag and polarons are left out, and whether the crystal can be so doped or so heated isn't calculated.", "The remaining notes are on the crystal's structure and ground state.", "Without spin–orbit coupling, a narrow gap in r²SCAN+rVV10 of a compound of Sb, Te, Hg or Tl can be too wide as well as too narrow."], "caution": "Some of these results are doubtful; see the notes after them.", "structure": {"cell": {"a": 7.359, "b": 6.994, "c": 8.563, "beta": 106.45}, "sites": [["Sr", "2e", 0.2117, 0.25, 0.0574], ["Sr", "2e", 0.1758, 0.25, 0.5411], ["Sn", "2e", 0.7519, 0.25, 0.1825], ["Te", "2e", 0.5975, 0.25, 0.4313], ["Te", "2e", 0.5726, 0.25, 0.8619], ["S", "4f", 0.012, 0.4976, 0.7614]], "relaxed_in": "r²SCAN+rVV10", "starting_structure": "a guess, made by putting other elements into a known structure and scaling its cell"}, "values": {"net_doping_per_cm3": [1e+18, 1e+19, 1e+20, 1e+21], "seebeck_coefficient_microvolt_per_K": {"300 K": [-418, -227, -78, null], "600 K": [-512, -316, -141, -51], "900 K": [-538, -374, -190, -72]}, "seebeck_coefficient_with_scattering_by_density_of_states_microvolt_per_K": {"300 K": [-371, -182, -44, null], "600 K": [-457, -262, -90, -3], "900 K": [-478, -312, -130, -21]}, "seebeck_coefficient_by_axis_microvolt_per_K": {"best conducting": {"300 K": [-418, -227, -78, null], "600 K": [-512, -317, -142, -53], "900 K": [-561, -375, -192, -76]}, "second": {"300 K": [-420, -228, -79, null], "600 K": [-514, -318, -142, -26], "900 K": [-379, -369, -184, -39]}, "third": {"300 K": [-416, -224, -72, null], "600 K": [-501, -305, -124, -41], "900 K": [-459, -351, -164, -51]}}, "conductivity_over_relaxation_time_1e18_per_ohm_m_s": {"300 K": [0.1, 0.99, 9.3, null], "600 K": [0.094, 0.94, 8.9, 66], "900 K": [0.094, 0.88, 8.4, 65]}, "conductivity_over_relaxation_time_by_axis_1e18_per_ohm_m_s": {"best conducting": {"300 K": [0.26, 2.5, 24, null], "600 K": [0.24, 2.4, 23, 180], "900 K": [0.24, 2.3, 22, 170]}, "second": {"300 K": [0.025, 0.25, 2.3, null], "600 K": [0.024, 0.24, 2.3, 14], "900 K": [0.027, 0.22, 2.1, 13]}, "third": {"300 K": [0.019, 0.19, 1.7, null], "600 K": [0.017, 0.17, 1.5, 6.7], "900 K": [0.016, 0.15, 1.3, 6.5]}}, "undoped_seebeck_coefficient_microvolt_per_K": {"600 K": -289, "900 K": -253}, "undoped_seebeck_coefficient_with_scattering_by_density_of_states_microvolt_per_K": {"600 K": -243, "900 K": -228}, "undoped_seebeck_coefficient_by_axis_microvolt_per_K": {"best conducting": {"600 K": -721, "900 K": -556}, "second": {"600 K": 550, "900 K": 381}, "third": {"600 K": 207, "900 K": 144}}, "undoped_conductivity_over_relaxation_time_1e18_per_ohm_m_s": {"600 K": 0.00093, "900 K": 0.029}, "undoped_conductivity_over_relaxation_time_by_axis_1e18_per_ohm_m_s": {"best conducting": {"600 K": 0.0018, "900 K": 0.056}, "second": {"600 K": 0.00075, "900 K": 0.022}, "third": {"600 K": 0.00028, "900 K": 0.0082}}, "undoped_carriers_of_each_sign_per_cm3": {"600 K": 6400000000000000.0, "900 K": 2.2e+17}, "fermi_level_above_the_conduction_band_bottom_eV": {"300 K": [-0.06, 0.01, 0.13, null], "600 K": [-0.18, -0.05, 0.11, 0.48], "900 K": [-0.32, -0.14, 0.08, 0.47]}, "conductivity_mass_in_electron_masses": {"300 K": [0.28, 0.28, 0.3, null], "600 K": [0.3, 0.3, 0.32, 0.43], "900 K": [0.32, 0.32, 0.34, 0.44]}, "seebeck_mass_in_electron_masses": {"300 K": [0.56, 0.56, 0.58, null], "600 K": [0.58, 0.58, 0.6, 0.86], "900 K": [0.61, 0.61, 0.63, 0.83]}, "highest_power_factor_over_relaxation_time_1e10_W_per_m_K2_s": {"300 K": 6.2, "600 K": 18, "900 K": 34}, "doping_at_that_power_factor_per_cm3": {"300 K": 4e+19, "600 K": 1e+20, "900 K": 1e+21}, "seebeck_coefficient_at_that_power_factor_microvolt_per_K": {"300 K": -132, "600 K": -127, "900 K": -72}, "with_a_coefficient_of_at_least_100_microvolt_per_K": {"highest_power_factor_over_relaxation_time_1e10_W_per_m_K2_s": {"900 K": 34}, "doping_at_that_power_factor_per_cm3": {"900 K": 3e+20}, "seebeck_coefficient_at_that_power_factor_microvolt_per_K": {"900 K": -118}}, "gap_of_these_bands_eV": 0.87}, "ground_state": {"method": "r²SCAN+rVV10", "program": "dft", "energy_above_hull_meV_per_atom": 85, "magnetic_order": "none"}, "notes_on_the_results": {"notes": ["The bands are r²SCAN's, corrected by a fit to HSE06's own levels at 36 k-points. Near the edges the fit misses a point that is left out of it by about 1 meV, on average.", "The bands have a gap of 0.87 eV, against a gap of 0.52 eV in r²SCAN with spin–orbit coupling. HSE06 was made self-consistent on a thin k-mesh, which can widen a narrow gap by about 0.05 eV.", "Within 0.3 eV of their bottom, the conduction bands have minima at the zone-boundary point k = (0.5, 0, 0) (one valley). Here k is in the reciprocal axes of the conventional cell. Valleys with a barrier of under 15 meV between them count as one. Where two bands cross, the interpolation can make the crossing look like a valley.", "The sums count the calculated bands' states within 1.2 eV of the band edges, with BoltzTraP2's limit on the Fermi function's argument (fd._FD_XMAX) set to 60. For the second set, our script finds the mean squared velocity at each energy in bins of 0.005 meV, on up to eight randomly shifted k-meshes.", "BoltzTraP2 interpolated the bands from 3,122 k-points that symmetry leaves distinct, and misses further points near the edges by about 1 meV. The crystal's lattice planes lie up to 8.2 Å apart, so each k-point near a band edge was put on a line of 12 across the zone, at right angles to those planes. As a check, the sums were repeated with lines of half as many, and with a Fourier series that is smoother from one line to the next, each time with other random shifts. That changes the given tables of Seebeck coefficients and conductivities by 2% or less, with a coefficient's size taken as at least 86 μV/K and at most 500.", "The undoped crystal's own electrons and holes change the coefficient by 10 μV/K or more up to 10¹⁸ per cm³ at 900 K, and the second set's often at heavier doping and lower temperature too. Those values hang on the gap, and on giving electrons and holes the same relaxation time.", "The undoped values hang on the gap, and the coefficient above all on the assumption that electrons and holes have the same relaxation time. At 600 K they hold only for a perfect crystal, since a real one's defects can outnumber so few carriers. At 300 K so few carriers cross the gap that they aren't given.", "A null Seebeck coefficient at one doping is where the Fermi level would lie over 0.5 eV beyond the gap, which wasn't calculated.", "The values without an axis are for grains of all orientations side by side. In so low a symmetry the axes are the conductivity's principal ones, which are found anew at each doping and temperature. It can conduct under 5% as well along the third as it does at best, so the coefficient there is of little use, and a few carriers of the other sign can set it.", "The highest power factor is sought among the dopings of 10¹⁷ to 10²¹ per cm³ that give the coefficient the carriers' own sign, and leave the Fermi level within 0.5 eV of the gap. At 900 K it is still rising at one of those limits. At 900 K its coefficient is under 100 μV/K in size, so the carriers' own conduction of heat would leave a poor thermoelectric.", "The remaining notes are on the crystal's structure and ground state.", "The crystal's relaxation moved far from the starting structure."]}, "run_times": {"this_property": ["r²SCAN single point (14 atoms, 24 k-points): 14 s on 4 vCPUs (AMD EPYC).", "r²SCAN single point (14 atoms, 96 k-points): 10 s on 16 vCPUs (AMD EPYC).", "r²SCAN single point with band energies, 3 runs (14 atoms, 60 k-points): from 9 s (bands at 22 k-points) to 27 s (bands at 127 k-points) on 16 vCPUs (AMD EPYC), summing to 47 s.", "r²SCAN single point with band energies (14 atoms, 60 k-points, bands at 11 k-points): 22 s on 4 vCPUs (AMD EPYC).", "r²SCAN+SOC single point with band energies, 11 runs (14 atoms, 48 k-points): from 24 s (bands at 6 k-points) to 2.3 min (bands at 75 k-points) on 16 vCPUs (Intel Xeon), summing to 17 min.", "Gaussian-process model of a hybrid's correction to the bands, 3 runs: 1 to 2 s each on 4 vCPUs (AMD EPYC), summing to 5 s.", "HSE06+SOC single point with band energies, 3 runs (14 atoms, 12 k-points, light settings): from 1.9 min (bands at 9 k-points) to 2.4 min (bands at 12 k-points) on 32 vCPUs (Intel Xeon), summing to 6.2 min.", "r²SCAN+SOC single point with band energies, 25 runs (14 atoms, 48 k-points): from 70 s to 7.3 min (both of those: bands at 100 k-points) on 16 vCPUs (Intel Xeon), summing to 72 min.", "BoltzTraP2, band interpolation and Boltzmann transport, 3 runs (14 atoms, 6 bands): from 66 s to 2.1 min (both of those: 3,122 irreducible k-points) on 4 vCPUs (Intel Xeon), summing to 4.4 min.", "BoltzTraP2, band interpolation and search for valleys (14 atoms, 6 bands, 633 irreducible k-points): 13 s on 4 vCPUs (Intel Xeon).", "Together these used 28 vCPU-hours."]}}